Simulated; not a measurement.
{"material": "P4/nmm Bi₂OS₂(001) on R-3m RbHoSe₂(11-20)", "family": "junctions of semiconductors and insulators", "design": {"substrate": "RbHoSe2", "film": "Bi2OS2", "fit": 1}, "method": "One abrupt interface between two stoichiometric slabs in vacuum, at 0 K, with the film strained to the substrate. Indices are on the axes of each space group's standard setting. Each crystal was relaxed beforehand in r²SCAN+rVV10 in VASP. The learned potential PET-MAD ranked its faces and endings, and with D3 chose the arrangement, and but for magnetic metals and some other magnets set the film's thinning and inner displacements and each slab's far face, which DFT holds as they are. r²SCAN+rVV10 in our DFT code (PAW, 480 eV, dipole correction) relaxed up to 6 Å on each side of the interface, and the same atoms of each slab alone, for up to three pairs of endings. The values are those of the pair with the highest work of separation less the cost of its two cuts, which is the potential's less what the bare slabs gain in DFT. Band edges are those of the unstrained bulk crystals in HSE06, plus any spin–orbit shift, lined up by the atoms' potentials in each slab's middle, and followed to the interface along any field there. The spin–orbit shifts of Bi₂OS₂ are HSE06's own, on that build. They're how far the whole zone's edges move, against the mean potential, when the coupling is turned on. The spin–orbit shifts of RbHoSe₂ are from r²SCAN in VASP.", "check_against_measurements": {"summary": "The valence offsets were compared with published measurements on 103 pairs, whatever face was measured, and the conduction offsets on 40, many of them derived from measured gaps. They were 0.91 and 0.93 eV off (root mean square). Half of the valence offsets were within 0.38 eV, but 19 missed by over 1 eV, and the worst by 3.9 eV. Sorted afterwards, those with a face that is said to be made neutral by a partly filled plane, or with a warning of a field, did no better than predicting no change, and those with a gap of over 6 eV were about 1.2 eV off. The work and the dipole are unchecked. About a fifth of the library was added after this comparison: most of its magnets, ordered alloys and semimetals, every crystal of over 24 atoms, and those with Pr, Nd or a noble gas.", "properties": {"valence offset": {"bar": "missed, with a mean error in a change of 0.92 eV, against a bar of 0.35 and 1.76 for predicting no change", "least_change_taken_as_resolved": "0.95 eV"}, "conduction offset": {"bar": "missed, with a mean error in a change of 0.70 eV, against a bar of 0.35 and 1.42 for predicting no change", "least_change_taken_as_resolved": "0.95 eV"}}}, "known_limit": "Where our DFT code holds a lanthanide's 4f shell in the core, it uses pslibrary's PAW files with an added f projector. That projector was set by agreement with VASP, so a repeat in VASP isn't wholly independent. Our DFT code often warns that a k-mesh, which is shifted off Γ, lacks the crystal's symmetry. For 107 bulk crystals with that warning, the HSE06 gaps were within 0.1 eV of VASP's. Its effect on the slabs is untested.", "warnings": ["The 4f electrons of Ho are held in the core, as for a trivalent atom, by pslibrary's PAW files with an added f projector that was set by agreement with VASP.", "Nothing tests how far the two crystals would react in time, or whether this interface could be grown. Other faces, endings or oxygen contents can give very different values."], "caution": "Some of these results are doubtful; see the notes after them.", "substrate": {"formula": "RbHoSe2", "space_group": "R-3m", "lattice_lengths_A": [4.176, 4.176, 23.696], "face": "(11-20)", "cells_in_the_ending": 1, "outer_planes_before_relaxing": "RbHoSe₂, RbHoSe₂ at 2.1 Å", "on_the_relaxed_bare_face": "each element's outermost atom lies at a depth of 0.0 Å for Rb, 0.3 Å for Se and 0.8 Å for Ho", "hse06_gap_eV": 2.56, "r2scan_rvv10_gap_without_spin_orbit_coupling_eV": 2.26, "spin_orbit_coupling_included": true, "bare_ionisation_energy_eV": 4.92, "bare_electron_affinity_eV": 2.36}, "film": {"formula": "Bi2OS2", "space_group": "P4/nmm", "lattice_lengths_A": [3.951, 3.951, 13.92], "face": "(001)", "cells_in_the_ending": 1, "outer_planes_before_relaxing": "S, Bi at 0.4 Å, S at 2.9 Å", "on_the_relaxed_bare_face": "each element's outermost atom lies at a depth of 0.0 Å for S, 0.3 Å for Bi and 5.3 Å for O", "note": "The lattice lengths are the unstrained crystal's, and the bare levels the strained film's.", "hse06_gap_eV": 0.66, "r2scan_rvv10_gap_without_spin_orbit_coupling_eV": 1.16, "spin_orbit_coupling_included": true, "bare_ionisation_energy_eV": 5.39, "bare_electron_affinity_eV": 4.73}, "fit": "7 cells of Bi₂OS₂(001) on 2 of RbHoSe₂(11-20), with [210] along [2-201], in 114.3 Å² and 212 atoms; the film is strained by +4.8% and −0.2% in the plane and −1.4% along its normal", "values": {"valence_offset_eV": -0.17, "conduction_offset_eV": -2.07, "work_of_separation_J_per_m2": 0.47, "shortest_distance_across_A": 2.89, "interface_dipole_eV": 0.3, "alignment": "staggered (type II), with the lower conduction edge in Bi₂OS₂ and the higher valence edge in RbHoSe₂"}, "standard_errors": {}, "definitions": {"valence_offset_eV": "The film's valence edge less the substrate's.", "conduction_offset_eV": "The film's conduction edge less the substrate's.", "work_of_separation_J_per_m2": "The energy to part the interface into two relaxed slabs, with the film still strained.", "shortest_distance_across_A": "The shortest distance between an atom of the substrate and one of the film.", "interface_dipole_eV": "How far joining raises the film's levels against the substrate's, from where a common vacuum level puts them."}, "search": ["the learned potential PET-MAD, with D3's dispersion, relaxed 32 placings, and has a work of separation of 0.52 J/m² for this one", "RbHoSe₂ ends, before relaxing and in one cell of its face, in RbHoSe₂, RbHoSe₂ at 2.1 Å", "Bi₂OS₂ ends, before relaxing and in one cell of its face, in S, Bi at 0.4 Å, S at 2.9 Å", "the potential has no spin, and was given Y in place of Ho"], "other_endings": [], "bonding": "shortest distance across 2.89 Å (S–Ho, the film's atom first); contacts within 1.17 times their covalent radii and 0.7 Å of both atoms' shortest: S–Ho 1.8 per nm² at 2.89–2.93 Å, Bi–Rb 2.6 per nm² at 3.48–4.17 Å, S–Rb 3.5 per nm² at 3.51–3.73 Å", "structure": {"cell_A": [[-4.822, 7.899, 0.0], [-9.644, -7.899, 0.0], [0.0, 0.0, 57.6]], "symbols": "Rb Ho Se Se Rb Ho Se Se Rb Ho Se Se Rb Ho Se Se Rb Ho Se Se Rb Ho Se Se Rb Ho Se Se Rb Ho Se Se Rb Ho Se Se Rb Ho Se Se Rb Ho Se Se Rb Ho Se Se Rb Ho Se Se Rb Ho Se Se Rb Ho Se Se Rb Ho Se Se Rb Ho Se Se Rb Ho Se Se S Bi S Bi O O Bi S Bi S S Bi S Bi O O Bi S Bi S S Bi S Bi O O Bi S Bi S S Bi S Bi O O Bi S Bi S S Bi S Bi O O Bi S Bi S S Bi S Bi O O Bi S Bi S S Bi S Bi O O Bi S Bi S S Bi S Bi O O Bi S Bi S S Bi S Bi O O Bi S Bi S S Bi S Bi O O Bi S Bi S S Bi S Bi O O Bi S Bi S S Bi S Bi O O Bi S Bi S S Bi S Bi O O Bi S Bi S S Bi S Bi O O Bi S Bi S", "substrate_atoms": 72, "positions_from_the_learned_potential_A": [[-14.46, 0.0, 6.59], [-12.05, -3.95, 7.34], [-4.65, 2.49, 6.84], [-9.81, -2.49, 6.84], [-10.85, -0.0, 8.91], [-6.03, 3.95, 8.87], [-10.79, -5.6, 9.09], [-3.68, 5.6, 9.09], [-14.46, -0.0, 11.18], [-12.06, -3.95, 11.2], [-4.82, 2.41, 11.12], [-9.65, -2.41, 11.12], [-10.85, -0.0, 13.25], [-6.03, 3.95, 13.25], [-10.85, -5.5, 13.25], [-3.62, 5.5, 13.25], [-14.47, 0.0, 15.33], [-12.06, -3.95, 15.33], [-4.82, 2.4, 15.33], [-9.64, -2.4, 15.33], [-10.85, 0.0, 17.42], [-6.03, 3.95, 17.42], [-10.85, -5.5, 17.42], [-3.62, 5.5, 17.42], [-4.81, 7.86, 19.53], [-2.42, 3.94, 19.52], [-4.83, 2.4, 19.53], [-9.66, -2.4, 19.49], [-10.86, 0.01, 21.64], [-6.03, 3.95, 21.77], [-10.78, -5.6, 21.58], [-3.6, 5.5, 21.63], [-7.39, 0.1, 23.87], [-11.94, -4.04, 23.52], [-4.67, 2.43, 23.71], [-9.74, -2.39, 23.63], [-7.23, 0.0, 6.59], [-9.64, 3.95, 7.34], [-7.06, -5.41, 6.84], [-7.4, 5.41, 6.84], [-3.61, -0.0, 8.91], [-8.44, -3.95, 8.87], [-8.37, 2.3, 9.09], [-6.09, -2.3, 9.09], [-7.23, -0.0, 11.18], [-4.82, -3.95, 11.2], [-7.23, -5.49, 11.12], [-7.24, 5.49, 11.12], [-3.62, -0.0, 13.25], [-8.44, -3.95, 13.25], [-8.44, 2.4, 13.25], [-6.03, -2.4, 13.25], [-7.23, 0.0, 15.33], [-9.64, 3.95, 15.33], [-7.23, -5.5, 15.33], [-7.23, 5.5, 15.33], [-3.62, 0.0, 17.42], [-8.44, -3.95, 17.42], [-8.44, 2.4, 17.42], [-6.03, -2.4, 17.42], [-7.26, 0.03, 19.53], [-4.82, -3.93, 19.52], [-7.22, -5.49, 19.5], [-7.23, 5.5, 19.53], [-3.61, 0.0, 21.72], [-8.44, -3.93, 21.69], [-8.46, 2.4, 21.65], [-6.08, -2.29, 21.59], [-14.31, -0.1, 23.84], [-4.93, -3.84, 23.54], [-7.15, -5.48, 23.65], [-7.38, 5.48, 23.71], [-9.79, 1.73, 51.01], [-6.88, 2.07, 50.72], [-6.93, 2.16, 48.24], [-9.72, 1.65, 46.95], [-8.67, 3.31, 45.7], [-7.98, 0.49, 45.74], [-6.97, 2.21, 44.49], [-9.7, 1.61, 43.17], [-9.69, 1.58, 40.67], [-7.0, 2.25, 40.37], [-9.75, 1.71, 37.34], [-6.9, 2.1, 37.03], [-6.94, 2.16, 34.54], [-9.72, 1.65, 33.22], [-8.67, 3.31, 31.97], [-7.98, 0.49, 32.01], [-6.97, 2.21, 30.77], [-9.7, 1.65, 29.51], [-9.68, 1.53, 27.05], [-7.11, 2.24, 26.61], [-11.85, -1.65, 51.01], [-8.95, -1.32, 50.72], [-9.0, -1.22, 48.24], [-11.78, -1.74, 46.95], [-10.73, -0.08, 45.7], [-10.05, -2.89, 45.74], [-9.04, -1.18, 44.49], [-11.76, -1.78, 43.17], [-11.75, -1.81, 40.67], [-9.07, -1.14, 40.37], [-11.82, -1.68, 37.34], [-8.96, -1.28, 37.03], [-9.01, -1.22, 34.54], [-11.78, -1.74, 33.22], [-10.73, -0.08, 31.97], [-10.05, -2.89, 32.01], [-9.04, -1.18, 30.77], [-11.75, -1.84, 29.42], [-11.62, -1.81, 26.95], [-9.03, -1.02, 26.95], [-4.27, 2.86, 51.01], [-11.01, -4.7, 50.72], [-11.07, -4.61, 48.24], [-4.2, 2.77, 46.95], [-3.16, 4.44, 45.7], [-2.47, 1.62, 45.74], [-11.1, -4.56, 44.49], [-4.19, 2.74, 43.17], [-4.18, 2.7, 40.67], [-11.13, -4.52, 40.37], [-4.24, 2.83, 37.34], [-11.03, -4.67, 37.03], [-11.07, -4.61, 34.54], [-4.2, 2.77, 33.22], [-3.16, 4.44, 31.97], [-2.47, 1.62, 32.01], [-11.1, -4.56, 30.77], [-4.14, 2.73, 29.44], [-4.22, 2.62, 26.91], [-11.27, -4.53, 26.29], [-6.34, -0.52, 51.01], [-3.44, -0.19, 50.72], [-3.49, -0.09, 48.24], [-6.27, -0.61, 46.95], [-5.22, 1.05, 45.7], [-4.54, -1.77, 45.74], [-3.52, -0.05, 44.49], [-6.25, -0.65, 43.17], [-6.24, -0.68, 40.67], [-3.55, -0.01, 40.37], [-6.31, -0.55, 37.34], [-3.45, -0.15, 37.03], [-3.5, -0.1, 34.54], [-6.27, -0.61, 33.22], [-5.22, 1.05, 31.97], [-4.54, -1.77, 32.01], [-3.52, -0.05, 30.77], [-6.22, -0.69, 29.52], [-6.13, -0.71, 27.08], [-3.57, 0.01, 26.75], [-8.41, -3.91, 51.01], [-5.5, -3.58, 50.72], [-5.55, -3.48, 48.24], [-8.34, -4.0, 46.95], [-7.29, -2.33, 45.7], [-6.6, -5.15, 45.74], [-5.59, -3.43, 44.49], [-8.32, -4.03, 43.17], [-8.31, -4.07, 40.67], [-5.62, -3.39, 40.37], [-8.37, -3.94, 37.34], [-5.52, -3.54, 37.03], [-5.56, -3.48, 34.54], [-8.34, -4.0, 33.22], [-7.29, -2.33, 31.97], [-6.6, -5.15, 32.01], [-5.59, -3.43, 30.77], [-8.29, -4.02, 29.2], [-8.23, -4.23, 26.66], [-5.6, -3.32, 26.31], [-0.83, 0.6, 51.01], [-12.39, 0.94, 50.72], [-12.44, 1.03, 48.24], [-0.76, 0.52, 46.95], [-9.36, -5.72, 45.7], [-13.49, -0.64, 45.74], [-12.48, 1.08, 44.49], [-0.74, 0.48, 43.17], [-0.73, 0.45, 40.67], [-12.51, 1.12, 40.37], [-0.8, 0.58, 37.34], [-12.41, 0.97, 37.03], [-12.45, 1.03, 34.54], [-0.76, 0.52, 33.22], [-9.36, -5.72, 31.97], [-13.49, -0.64, 32.01], [-12.48, 1.08, 30.77], [-0.77, 0.48, 29.59], [-0.74, 0.38, 27.17], [-12.58, 1.04, 26.94], [-7.72, 5.12, 51.01], [-4.81, 5.45, 50.72], [-4.87, 5.55, 48.24], [-7.65, 5.03, 46.95], [-1.78, -1.2, 45.7], [-5.91, 3.88, 45.74], [-4.9, 5.59, 44.49], [-7.63, 4.99, 43.17], [-7.62, 4.96, 40.67], [-4.93, 5.63, 40.37], [-7.68, 5.09, 37.34], [-4.83, 5.49, 37.03], [-4.87, 5.55, 34.54], [-7.65, 5.03, 33.22], [-1.78, -1.2, 31.97], [-5.91, 3.88, 32.01], [-4.9, 5.59, 30.77], [-7.62, 4.97, 29.41], [-7.47, 4.92, 26.87], [-4.88, 5.71, 26.7]], "relaxed_positions_A": [[-14.46, 0.0, 6.59], [-12.05, -3.95, 7.34], [-4.65, 2.49, 6.84], [-9.81, -2.49, 6.84], [-10.85, -0.0, 8.91], [-6.03, 3.95, 8.87], [-10.79, -5.6, 9.09], [-3.68, 5.6, 9.09], [-14.46, -0.0, 11.18], [-12.06, -3.95, 11.2], [-4.82, 2.41, 11.12], [-9.65, -2.41, 11.12], [-10.85, 0.0, 13.25], [-6.03, 3.95, 13.25], [-10.85, -5.5, 13.25], [-3.62, 5.5, 13.25], [-14.47, 0.0, 15.33], [-12.06, -3.95, 15.33], [-4.82, 2.4, 15.33], [-9.64, -2.4, 15.33], [-10.85, 0.0, 17.42], [-6.03, 3.95, 17.42], [-10.85, -5.5, 17.42], [-3.62, 5.5, 17.42], [-4.8, 7.87, 19.49], [-2.42, 3.94, 19.47], [-4.83, 2.41, 19.52], [-9.66, -2.41, 19.49], [-10.86, 0.01, 21.64], [-6.02, 3.94, 21.73], [-10.78, -5.59, 21.56], [-3.61, 5.5, 21.6], [-7.39, 0.1, 23.8], [-11.95, -4.04, 23.45], [-4.66, 2.44, 23.68], [-9.74, -2.41, 23.62], [-7.23, 0.0, 6.59], [-9.64, 3.95, 7.34], [-7.06, -5.41, 6.84], [-7.4, 5.41, 6.84], [-3.61, -0.0, 8.91], [-8.44, -3.95, 8.87], [-8.37, 2.3, 9.09], [-6.09, -2.3, 9.09], [-7.23, -0.0, 11.18], [-4.82, -3.95, 11.2], [-7.23, -5.49, 11.12], [-7.24, 5.49, 11.12], [-3.62, 0.0, 13.25], [-8.44, -3.95, 13.25], [-8.44, 2.4, 13.25], [-6.03, -2.4, 13.25], [-7.23, 0.0, 15.33], [-9.64, 3.95, 15.33], [-7.23, -5.5, 15.33], [-7.23, 5.5, 15.33], [-3.62, 0.0, 17.42], [-8.44, -3.95, 17.42], [-8.44, 2.4, 17.42], [-6.03, -2.4, 17.42], [-7.26, 0.03, 19.5], [-4.82, -3.94, 19.47], [-7.23, -5.47, 19.5], [-7.22, 5.48, 19.53], [-3.61, 0.0, 21.69], [-8.45, -3.92, 21.65], [-8.46, 2.41, 21.62], [-6.08, -2.29, 21.56], [-14.32, -0.1, 23.77], [-4.92, -3.84, 23.46], [-7.15, -5.44, 23.65], [-7.38, 5.46, 23.68], [-9.79, 1.72, 50.95], [-6.88, 2.06, 50.66], [-6.93, 2.15, 48.18], [-9.72, 1.64, 46.88], [-8.67, 3.3, 45.63], [-7.98, 0.48, 45.67], [-6.97, 2.2, 44.43], [-9.7, 1.6, 43.11], [-9.69, 1.57, 40.61], [-7.0, 2.24, 40.31], [-9.75, 1.7, 37.28], [-6.9, 2.09, 36.97], [-6.94, 2.15, 34.48], [-9.72, 1.64, 33.16], [-8.67, 3.3, 31.91], [-7.98, 0.48, 31.95], [-6.97, 2.2, 30.71], [-9.7, 1.64, 29.46], [-9.68, 1.51, 26.99], [-7.11, 2.23, 26.58], [-11.85, -1.66, 50.95], [-8.95, -1.33, 50.66], [-9.0, -1.23, 48.18], [-11.78, -1.75, 46.88], [-10.73, -0.09, 45.63], [-10.05, -2.9, 45.67], [-9.04, -1.18, 44.43], [-11.76, -1.79, 43.11], [-11.75, -1.82, 40.61], [-9.07, -1.15, 40.31], [-11.82, -1.69, 37.28], [-8.96, -1.29, 36.97], [-9.01, -1.23, 34.48], [-11.78, -1.75, 33.16], [-10.73, -0.09, 31.91], [-10.05, -2.9, 31.95], [-9.04, -1.18, 30.71], [-11.73, -1.86, 29.35], [-11.59, -1.82, 26.87], [-9.02, -1.04, 26.89], [-4.27, 2.85, 50.95], [-11.01, -4.71, 50.66], [-11.07, -4.62, 48.18], [-4.2, 2.77, 46.88], [-3.16, 4.43, 45.63], [-2.47, 1.61, 45.67], [-11.1, -4.57, 44.43], [-4.19, 2.73, 43.11], [-4.18, 2.7, 40.61], [-11.13, -4.53, 40.31], [-4.24, 2.83, 37.28], [-11.03, -4.68, 36.97], [-11.07, -4.62, 34.48], [-4.2, 2.77, 33.16], [-3.16, 4.43, 31.91], [-2.47, 1.61, 31.95], [-11.1, -4.57, 30.71], [-4.15, 2.71, 29.39], [-4.21, 2.63, 26.84], [-11.27, -4.53, 26.22], [-6.34, -0.53, 50.95], [-3.44, -0.2, 50.66], [-3.49, -0.1, 48.18], [-6.27, -0.62, 46.88], [-5.22, 1.04, 45.63], [-4.54, -1.77, 45.67], [-3.52, -0.06, 44.43], [-6.25, -0.66, 43.11], [-6.24, -0.69, 40.61], [-3.55, -0.02, 40.31], [-6.31, -0.56, 37.28], [-3.45, -0.16, 36.97], [-3.5, -0.1, 34.48], [-6.27, -0.62, 33.16], [-5.22, 1.04, 31.91], [-4.54, -1.77, 31.95], [-3.52, -0.06, 30.71], [-6.21, -0.71, 29.45], [-6.11, -0.7, 27.01], [-3.56, 0.01, 26.7], [-8.41, -3.92, 50.95], [-5.5, -3.58, 50.66], [-5.55, -3.49, 48.18], [-8.34, -4.01, 46.88], [-7.29, -2.34, 45.63], [-6.6, -5.16, 45.67], [-5.59, -3.44, 44.43], [-8.32, -4.04, 43.11], [-8.31, -4.08, 40.61], [-5.62, -3.4, 40.31], [-8.37, -3.94, 37.28], [-5.52, -3.55, 36.97], [-5.56, -3.49, 34.48], [-8.34, -4.01, 33.16], [-7.29, -2.34, 31.91], [-6.6, -5.16, 31.95], [-5.59, -3.44, 30.71], [-8.29, -4.05, 29.14], [-8.21, -4.23, 26.58], [-5.6, -3.32, 26.26], [-0.83, 0.6, 50.95], [-12.39, 0.93, 50.66], [-12.44, 1.03, 48.18], [-0.76, 0.51, 46.88], [-9.36, -5.73, 45.63], [-13.49, -0.65, 45.67], [-12.48, 1.07, 44.43], [-0.74, 0.47, 43.11], [-0.73, 0.44, 40.61], [-12.51, 1.11, 40.31], [-0.8, 0.57, 37.28], [-12.41, 0.97, 36.97], [-12.45, 1.02, 34.48], [-0.76, 0.51, 33.16], [-9.36, -5.73, 31.91], [-13.49, -0.65, 31.95], [-12.48, 1.07, 30.71], [-0.77, 0.47, 29.53], [-0.73, 0.37, 27.11], [-12.58, 1.01, 26.89], [-7.72, 5.11, 50.95], [-4.81, 5.44, 50.66], [-4.87, 5.54, 48.18], [-7.65, 5.02, 46.88], [-1.78, -1.21, 45.63], [-5.91, 3.87, 45.67], [-4.9, 5.59, 44.43], [-7.63, 4.98, 43.11], [-7.62, 4.95, 40.61], [-4.93, 5.62, 40.31], [-7.68, 5.08, 37.28], [-4.83, 5.48, 36.97], [-4.87, 5.54, 34.48], [-7.65, 5.02, 33.16], [-1.78, -1.21, 31.91], [-5.91, 3.87, 31.95], [-4.9, 5.59, 30.71], [-7.62, 4.96, 29.36], [-7.48, 4.92, 26.8], [-4.89, 5.7, 26.67]], "largest_force_eV_per_A": 0.077}, "notes_on_the_results": {"warnings": ["The comparison with measurements had no search of the whole zone, and took every spin–orbit shift from r²SCAN, so it doesn't test how the edges of Bi₂OS₂ are found here."]}, "run_times": ["structure search with the learned potential PET-MAD and D3 (212 atoms): 314 s on 16 vCPUs (Intel Xeon).", "r²SCAN+rVV10 potentials and edges of a bulk crystal in our DFT code, 2 runs (4 to 10 atoms): 5 to 6 s each on 16 vCPUs (AMD EPYC).", "HSE06 band edges of a bulk crystal in our DFT code (4 atoms): 20 s on 16 vCPUs (AMD EPYC).", "HSE06 band edges of a bulk crystal in our DFT code (10 atoms): 9 s on 16 vCPUs (AMD EPYC).", "r²SCAN+rVV10 relaxation of a slab in our DFT code, 3 runs (72 to 212 atoms): 64 to 1,348 s each on 16 vCPUs (AMD EPYC, Intel Xeon).", "r²SCAN+rVV10 single point of a slab in our DFT code, 3 runs (72 to 212 atoms): 78 to 230 s each on 16 vCPUs (AMD EPYC, Intel Xeon).", "HSE06 band edges of RbHoSe₂, at listed points and over the zone, in our DFT code (4 atoms): 13 s on 16 vCPUs (AMD EPYC).", "HSE06 band edges of Bi₂OS₂, at listed points and over the zone, in our DFT code (10 atoms): 23 s on 16 vCPUs (Intel Xeon).", "HSE06 band edges of Bi₂OS₂ over the zone, without and with spin–orbit coupling, each started from r²SCAN, in our DFT code (10 atoms): 63 s on 16 vCPUs (Intel Xeon)."]}